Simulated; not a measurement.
{"formula": "La7Ag2Te2", "space_group": "Imm2", "property": "Bader charges", "method": {"name": "r²SCAN, with Bader's analysis of the density", "program": "our DFT code", "known_error": "In our tests on over 100 crystals, our DFT code's and VASP's mean charges of an element differed by 0.01 e in the median, and by about 0.3 e at most, in perchlorates, where our DFT code's match a calculation with all the electrons."}, "notes": ["Sites are numbered by element in the order of the structure's list, and are given only where an element's atoms differ by 0.05 e or more.", "A range is over the atoms of one site, which the magnetic order or its distortion makes unlike.", "A Bader charge is not an oxidation state: in a salt it's usually smaller, and in an alloy it also counts how the atoms share the space.", "Our own script averages the atoms' charges, and gives any maximum of the density on a bond between two like atoms of a non-metal or metalloid to those atoms.", "Electrons between the atoms, as in an electride, count as an atom's unless the density has a maximum there.", "The values leave out spin–orbit coupling.", "The remaining notes are on the crystal's structure and ground state.", "r²SCAN can give a metal moments that are too large, or that the real one lacks, and can choose the wrong order."], "caution": "The crystal's structure or ground state is in some doubt; see the notes after the results.", "values": {"mean_charges_e": {"La": 0.96, "Ag": -1.85, "Te": -1.52}, "charges_of_unlike_sites_e": {"La1": 0.81, "La2": 1.09, "La3": {"from": 0.77, "to": 0.84}, "La4": 1.06, "Te1": -1.49, "Te2": -1.54}, "mean_basin_volumes_Å3": {"La": 30.8, "Ag": 36.3, "Te": 41.4}}, "structure": {"cell": {"a": 4.256, "b": 17.106, "c": 10.2}, "sites": [["La", "2a", 0, 0, 0], ["La", "4d", 0, 0.119, 0.4104], ["La", "4d", 0, 0.317, 0.6149], ["La", "4d", 0, 0.3589, 0.2451], ["Ag", "4d", 0, 0.2411, 0.9178], ["Te", "2a", 0, 0, 0.6717], ["Te", "2b", 0, 0.5, 0.7534]], "relaxed_in": "r²SCAN", "starting_structure": "a guess, made by putting other elements into another crystal's structure, and relaxing or resizing it with learned potentials"}, "ground_state": {"method": "r²SCAN", "program": "our DFT code", "energy_above_hull_meV_per_atom": 40, "magnetic_order": "antiferromagnetic"}, "notes_on_the_results": {"notes": ["The remaining notes are on the crystal's structure and ground state.", "In its magnetic order, a distortion strains the crystal by up to 0.3% and shifts atoms by up to 0.06 Å, which is averaged out in the structure that is given."]}, "run_times": {"this_property": ["Our DFT code, r²SCAN single point with Bader charges, with its SCF unconverged (22 atoms, 144 k-points, spin-polarised): 19 min on 16 vCPUs (AMD EPYC).", "Our DFT code, r²SCAN single point with Bader charges (22 atoms, 144 k-points, spin-polarised): 20 min on 32 vCPUs (AMD EPYC).", "Together these used 16 vCPU-hours."]}}